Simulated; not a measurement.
{"subject": "Segregation of S to the Σ5 (310)[001] symmetric tilt boundary of Cu (fcc)", "series": ["Guests at the Σ5 (310)[001] symmetric tilt boundary of Cu (fcc), in which the guest changes", "S at the grain boundaries of Cu (fcc), in which the boundary changes", "S at the Σ5 (310)[001] symmetric tilt boundary of fcc metals, in which the host changes"], "method": "Plane-wave PAW r²SCAN, at a cutoff of 450 eV, with no spin–orbit coupling, zero-point energy or entropy. The periodic cell has 160 sites and one guest for every 0.81 nm² of the boundary, 9.1 Å from its images. Its size is fixed, and its second boundary, whose atoms are held, is 11.6 Å away. The learned potential PET-MAD proposed forms at the boundary from 54 starts. r²SCAN relaxed 7 of those forms, mostly the likeliest to be lowest. The perfect crystal, in a cell of 108 sites, was searched likewise. The starts had the guest both on sites and in holes, and an atom that it replaces goes to the perfect crystal. A guest beside a vacancy wasn't tried, and a large one may lie lower there. Relaxations ran to 0.015 eV/Å, looser than the program's default, on 4 k-points with a Gaussian smearing of 0.25 eV. Each energy is a single point on 32 k-points, at a smearing of 0.15 eV, with a search for lower electronic states, extrapolated to no smearing. In those the program solves a few k-points and interpolates to the rest, which isn't its default, and the search's trials take a coarser mesh. The other cells' meshes are about as dense. The other methods are such single points on r²SCAN's lowest structures, scaled to their own volume of Cu: PBEsol (360 eV, lengths × 0.9964) and RPBE (360 eV, lengths × 1.0269). Neighbours are an element's atoms up to 1.25 times as far as its nearest. A segregation energy is a form's energy less that of the guest's lowest form in the perfect crystal, so a negative one means that the boundary binds it. Whether the guest would dissolve or precipitate isn't tested.", "known_errors": "In our tests on 14 cases in metals, twice the area moved the lowest segregation energy by 0.04 eV on average (6% of the mean size, and at most 0.20 eV), and the change in the work of separation by 0.05 eV on average (5% of the mean size, and at most 0.39 eV). Harder searches on other potentials found a form over 0.05 eV lower, in the bulk or at the boundary, in none of 40 random cases, and on the faces in 1 of 40.", "lab_check": "This sort missed its lab check, of segregation energies in metals. Differences between guests' enthalpies in one metal were off by 0.43 eV, or 139% of their measured size. The median of three of our higher-energy boundaries stood for a polycrystal. Ours is the lowest site's energy at 0 K, while a measurement is made hot, and averages over many sites.", "clean_boundary": {"method": "r²SCAN", "crystal": "fcc", "sigma": 5, "disorientation_deg": 36.87, "energy_J_m2": 0.972, "excess_volume_A": 0.33, "work_of_separation_J_m2": 2.82, "roomiest_hole_radius_A": 2.03, "roomiest_hole_radius_in_the_bulk_A": 1.79, "repeat_in_coincidence_cells": 1, "found_by": "A search of 1,189 trials on interatomic potentials, ranked by the learned PET-MAD, varied the grains' slide, the boundary's number of atoms and its repeat, at the crystal's composition. r²SCAN relaxed the lowest candidates, and this is the lowest of those that ended soundly, or the simplest that ties with it."}, "in_the_perfect_crystal": [{"form": "in place of Cu", "r²SCAN": {"site_without_the_guest": {"neighbours": "12 Cu at a mean 2.53 Å", "Voronoi_volume_A3": 11.4}, "guest_to_neighbours_A": {"Cu": [2.55, 2.55, 2.55, 2.56, 2.56, 2.56, 2.56, 2.56, 2.57, 2.57, 2.57, 2.57]}, "guest_Voronoi_volume_A3": 11.9, "largest_move_of_the_host_A": 0.04, "guest_Bader_charge_e": -0.75}}, {"form": "interstitial", "r²SCAN": {"nearest_site_of_the_clean_cell_A": 1.5, "guest_to_neighbours_A": {"Cu": [2.08, 2.12, 2.13, 2.14, 2.16, 2.23]}, "guest_Voronoi_volume_A3": 9.6, "largest_move_of_the_host_A": 0.58, "guest_Bader_charge_e": -0.8, "above_the_lowest_eV": 1.96}}], "at_the_boundary": [{"form": "in place of Cu, 1.1 Å from the plane", "such_places_per_nm2": 9.89, "r²SCAN": {"site_without_the_guest": {"neighbours": "10 Cu at a mean 2.49 Å", "Voronoi_volume_A3": 11.9}, "guest_to_neighbours_A": {"Cu": [2.25, 2.35, 2.37, 2.38, 2.43, 2.56, 2.57, 2.76]}, "guest_Voronoi_volume_A3": 12.4, "largest_move_of_the_host_A": 0.21, "guest_Bader_charge_e": -0.79, "segregation_energy_eV": -1.03}}, {"form": "in place of Cu, on the plane (the tightest site)", "such_places_per_nm2": 4.95, "r²SCAN": {"site_without_the_guest": {"neighbours": "10 Cu at a mean 2.47 Å", "Voronoi_volume_A3": 11.4}, "guest_to_neighbours_A": {"Cu": [2.41, 2.41, 2.41, 2.41, 2.45, 2.45, 2.45, 2.46, 2.8, 2.81]}, "guest_Voronoi_volume_A3": 11.8, "largest_move_of_the_host_A": 0.16, "guest_Bader_charge_e": -0.82, "segregation_energy_eV": -0.88}}, {"form": "near a site of Cu, whose atom it has pushed into a hole, 0.9 Å from the plane", "such_places_per_nm2": 9.89, "r²SCAN": {"site_without_the_guest": {"neighbours": "10 Cu at a mean 2.49 Å", "Voronoi_volume_A3": 11.9}, "guest_off_that_site_A": 0.69, "guest_to_neighbours_A": {"Cu": [2.25, 2.27, 2.31, 2.34, 2.34, 2.42]}, "guest_Voronoi_volume_A3": 12.3, "largest_move_of_the_host_but_for_the_pushed_atom_A": 0.51, "guest_Bader_charge_e": -0.75, "segregation_energy_eV": -0.7}}, {"form": "interstitial, on the plane", "such_places_per_nm2": 4.95, "r²SCAN": {"nearest_site_of_the_clean_cell_A": 1.96, "guest_to_neighbours_A": {"Cu": [2.25, 2.26, 2.27, 2.3, 2.3, 2.3, 2.3, 2.66, 2.66]}, "guest_Voronoi_volume_A3": 10.2, "largest_move_of_the_host_A": 0.31, "guest_Bader_charge_e": -0.83, "segregation_energy_eV": -0.65}}, {"form": "in place of Cu, 1.6 Å from the plane", "such_places_per_nm2": 9.89, "r²SCAN": {"site_without_the_guest": {"neighbours": "11 Cu at a mean 2.54 Å", "Voronoi_volume_A3": 12.2}, "guest_to_neighbours_A": {"Cu": [2.38, 2.39, 2.45, 2.53, 2.53, 2.54, 2.54, 2.55, 2.62, 2.64]}, "guest_Voronoi_volume_A3": 12.5, "largest_move_of_the_host_A": 0.28, "guest_Bader_charge_e": -0.74, "segregation_energy_eV": -0.43}}, {"form": "in place of Cu, 0.7 Å from the plane (the roomiest site)", "such_places_per_nm2": 4.95, "r²SCAN": {"site_without_the_guest": {"neighbours": "14 Cu at a mean 2.75 Å", "Voronoi_volume_A3": 14.1}, "guest_off_that_site_A": 0.7, "guest_to_neighbours_A": {"Cu": [2.41, 2.43, 2.44, 2.48, 2.51, 2.53, 2.53, 2.54]}, "guest_Voronoi_volume_A3": 14.0, "largest_move_of_the_host_A": 0.11, "guest_Bader_charge_e": -0.72, "segregation_energy_eV": -0.4}}], "lowest_form": {"segregation_energy_eV": {"r²SCAN": -1.03, "PBEsol": -0.93, "RPBE": -0.85}, "agreement": "The methods agree on the sign. In r²SCAN, PBEsol and RPBE the boundary binds the guest. They span 0.18 eV, or 17% of the largest."}, "cohesion": {"method": "The cell is parted at the weakest cut that was found for the clean boundary (others may be as weak) by 13 Å of vacuum, with a dipole correction, and relaxed. The change in the work of separation is the guest's energy on the faces less that in its lowest form at the boundary (Rice and Wang's measure), so a positive one strengthens it and a negative one embrittles it. This is ideal brittle parting, with no plasticity, and it matters only as far as the guest gathers there. r²SCAN relaxed 3 of the potential's forms on the faces.", "lab_check": "This sort passed its lab check, of the sign of a guest's effect on cohesion in metals. Most of those measurements are loose, and the size of the change is unchecked.", "with_the_guest_in_its_lowest_form_on_or_just_under_either_face": {"form": "added, 0.9 Å beyond the outermost plane of a face", "r²SCAN": {"guest_to_neighbours_A": {"Cu": [2.24, 2.27, 2.27, 2.3]}, "largest_move_of_the_host_A": 0.12, "guest_Bader_charge_e": -0.72, "change_in_work_function_eV": 0.24, "segregation_energy_eV": -2.72}, "change_in_work_of_separation_eV_per_guest": {"r²SCAN": -1.69, "PBEsol": -1.55, "RPBE": -1.55}, "at_this_coverage": {"r²SCAN": {"J_m2": -0.33, "percent_of_the_clean_work": -11.9}}, "agreement": "The methods agree on the sign. In r²SCAN, PBEsol and RPBE it lowers the work of separation of the boundary. They span 0.14 eV, or 8% of the largest."}, "with_the_guest_left_where_that_cut_finds_it": {"form": "0.9 Å beyond the outermost plane of a face, with one Cu site left empty on the other face", "r²SCAN": {"site_without_the_guest": {"neighbours": "6 Cu at a mean 2.46 Å"}, "guest_to_neighbours_A": {"Cu": [2.24, 2.27, 2.27, 2.3]}, "largest_move_of_the_host_A": 0.12, "guest_Bader_charge_e": -0.72, "change_in_work_function_eV": 0.24, "segregation_energy_eV": -2.68}, "change_in_work_of_separation_eV_per_guest": {"r²SCAN": -1.65, "PBEsol": -1.51, "RPBE": -1.52}, "at_this_coverage": {"r²SCAN": {"J_m2": -0.33, "percent_of_the_clean_work": -11.6}}, "agreement": "The methods agree on the sign. In r²SCAN, PBEsol and RPBE it lowers the work of this parting, which isn't the easiest. They span 0.14 eV, or 8% of the largest."}}, "structure": {"about": "The lowest form at the boundary, relaxed in r²SCAN, in Å, from the guest outwards. The boundary is normal to z.", "cell": [[7.151, 5.654, 0.0], [-7.151, 5.654, 0.0], [0.0, 0.0, 23.268]], "atoms": "S 0.00 0.00 0.00; Cu 0.01 0.09 2.25; Cu 0.01 -2.18 -0.87; Cu -1.79 -0.50 -1.47; Cu 1.80 -0.49 -1.47; Cu 0.01 1.27 -2.08; Cu -1.76 1.82 -0.32; Cu 1.78 1.83 -0.32; Cu 0.01 2.45 1.26; Cu -1.87 -1.62 1.38; Cu 1.90 -1.62 1.38; Cu 0.01 -1.05 -3.20; Cu -3.59 0.07 0.09; Cu 0.01 -3.38 1.25; Cu 3.61 0.07 0.10; Cu 0.01 3.53 -0.90; Cu -1.77 1.81 2.81; Cu 1.79 1.81 2.81; Cu 0.01 -2.15 3.33; Cu -1.78 -2.74 -2.60; Cu 1.80 -2.73 -2.60; Cu -1.78 0.66 -3.75; Cu 1.79 0.66 -3.75; Cu -1.78 -3.85 -0.32; Cu 1.80 -3.85 -0.32; Cu -3.57 -2.16 -0.85; Cu 3.59 -2.16 -0.85; Cu -3.56 0.06 2.40; Cu -3.56 1.25 -2.05; Cu -1.78 2.93 -2.60; Cu 3.57 1.25 -2.05; Cu 3.58 0.07 2.40; Cu 1.80 2.93 -2.60; Cu -1.75 -0.50 3.92; Cu 1.77 -0.50 3.91; Cu -3.54 2.26 1.24; Cu 3.56 2.27 1.24; Cu 0.01 1.21 4.49; Cu 1.83 4.16 1.23; Cu -1.82 4.16 1.24; Cu 0.01 -4.40 -2.05; Cu -3.55 -1.04 -3.15; Cu 3.57 -1.04 -3.15; Cu 0.01 3.49 3.40; Cu 0.01 2.36 -4.31; Cu -1.78 -3.87 2.81; Cu 1.80 -3.88 2.81; Cu -3.57 -2.16 3.35; Cu 3.59 -2.16 3.34; Cu -1.78 -1.61 -4.87; Cu 0.01 -3.31 -4.31; Cu 1.80 -1.61 -4.87; Cu 0.01 0.09 -5.44; Cu -5.35 -0.48 -1.49; Cu 0.01 -5.58 0.09; Cu 5.37 -0.48 -1.48; Cu 0.01 4.63 -3.17; Cu 0.01 -1.05 5.63; Cu -3.56 1.24 4.53; Cu 3.58 1.24 4.54; Cu -1.78 -2.74 5.07; Cu 1.79 -2.74 5.07; Cu -3.57 2.36 -4.31; Cu 3.58 2.35 -4.31; Cu 0.01 -5.62 2.39; Cu -1.78 2.92 5.08; Cu 1.80 2.92 5.08; Cu 0.01 -4.41 4.53; Cu -1.77 0.65 6.20; Cu 1.79 0.65 6.20; Cu -3.57 0.09 -5.43; Cu 3.58 0.09 -5.43; Cu -1.78 1.79 -6.01; Cu 1.80 1.79 -6.01; Cu -5.35 0.66 -3.74; Cu -1.79 4.05 -4.86; Cu 5.37 0.66 -3.74; Cu 1.80 4.05 -4.86; Cu -5.35 -0.50 3.95; Cu 5.37 -0.50 3.96; Cu -3.56 -1.05 5.63; Cu 3.57 -1.05 5.62; Cu 0.01 -2.18 -6.57; Cu 0.01 2.34 6.76; Cu 0.01 4.61 5.65; Cu -1.78 -0.50 -7.11; Cu 1.80 -0.50 -7.11; Cu -1.78 -3.87 -6.01; Cu 1.79 -3.87 -6.01; Cu 0.01 3.48 -6.57; Cu 0.01 -3.30 6.78; Cu -1.78 -1.62 7.33; Cu 1.80 -1.62 7.33; Cu 0.01 -5.57 -5.43; Cu -3.57 -2.18 -6.57; Cu 3.58 -2.18 -6.57; Cu 0.01 1.24 -7.70; Cu 0.01 0.08 7.90; Cu -3.57 2.35 6.78; Cu 3.58 2.35 6.78; Cu -5.35 0.65 6.21; Cu 5.37 0.65 6.21; Cu -1.78 4.04 7.33; Cu 1.80 4.04 7.33; Cu -3.57 1.24 -7.70; Cu 3.58 1.24 -7.70; Cu -3.57 0.08 7.90; Cu 3.58 0.08 7.90; Cu -1.78 1.78 8.47; Cu 1.79 1.78 8.48; Cu 0.01 -4.42 -7.70; Cu 0.00 -1.05 -8.84; Cu -5.36 -0.50 -7.11; Cu 5.37 -0.50 -7.11; Cu -1.78 -2.75 -8.30; Cu 1.79 -2.76 -8.30; Cu -1.78 2.90 -8.30; Cu 1.79 2.90 -8.30; Cu 0.01 -2.18 9.04; Cu -1.78 0.67 -9.25; Cu 1.79 0.67 -9.25; Cu -1.78 -3.87 8.48; Cu 1.80 -3.87 8.48; Cu -3.57 -1.05 -8.84; Cu 3.58 -1.05 -8.84; Cu 0.01 -5.57 7.90; Cu 0.01 3.47 9.03; Cu -1.78 -0.50 9.58; Cu 1.79 -0.50 9.58; Cu 0.00 4.60 -8.84; Cu -3.57 -2.18 9.04; Cu 3.58 -2.18 9.04; Cu 0.00 1.24 10.16; Cu 0.00 2.25 -10.40; Cu -1.78 -1.56 -10.40; Cu 1.79 -1.56 -10.40; Cu -5.36 0.67 -9.25; Cu 5.37 0.67 -9.25; Cu -3.57 1.24 10.16; Cu 3.58 1.24 10.16; Cu 0.00 -3.40 -10.40; Cu -5.36 -0.50 9.58; Cu 5.37 -0.50 9.58; Cu 0.00 -4.42 10.16; Cu -3.57 2.25 -10.40; Cu 3.58 2.25 -10.40; Cu -1.78 -2.76 10.77; Cu 1.79 -2.76 10.77; Cu -1.78 2.90 10.77; Cu 1.79 2.90 10.77; Cu -1.78 4.09 -10.40; Cu 1.79 4.09 -10.40; Cu 0.00 -1.05 11.30; Cu -1.78 0.67 -11.55; Cu 1.79 0.67 -11.55; Cu -3.57 -1.05 11.30; Cu 3.58 -1.05 11.30; Cu 0.00 4.60 11.30; Cu -5.36 0.67 -11.55; Cu 5.37 0.67 -11.55"}, "run_times": ["relaxations with the learned potential PET-MAD, which propose the guest's sites, 3 runs (108 to 160 atoms): 130 to 367 s each on 16 vCPUs (AMD EPYC).", "r²SCAN relaxation, 14 runs (108 to 161 atoms): 79 to 245 s each on 8 vCPUs (AMD EPYC).", "r²SCAN single point, with a search for lower electronic states, in the DFT code, 3 runs (108 to 161 atoms): 354 to 1,140 s each on 16 vCPUs (AMD EPYC).", "r²SCAN single point, with a search for lower electronic states, in the DFT code, 8 runs (108 to 161 atoms): 29 to 87 s each on one H200.", "PBEsol stresses of the perfect crystal, for its lattice, in the DFT code (1 atoms): 4 s on 16 vCPUs (AMD EPYC).", "PBEsol single point, with a search for lower electronic states, in the DFT code, 2 runs (108 atoms): 319 to 324 s each on 8 vCPUs (AMD EPYC).", "RPBE stresses of the perfect crystal, for its lattice, in the DFT code (1 atoms): 5 s on 16 vCPUs (AMD EPYC).", "RPBE single point, with a search for lower electronic states, in the DFT code, 2 runs (108 atoms): 350 to 466 s each on 8 vCPUs (AMD EPYC).", "r²SCAN single point, with a search for lower electronic states, in the DFT code, 2 runs (160 atoms): 59 to 61 s each on one H100.", "PBEsol single point, with a search for lower electronic states, in the DFT code (160 atoms): 29 s on one H200.", "PBEsol single point, with a search for lower electronic states, in the DFT code (160 atoms): 26 s on one H100.", "RPBE single point, with a search for lower electronic states, in the DFT code, 2 runs (160 atoms): 26 to 37 s each on one H200.", "r²SCAN relaxation, 2 runs (160 atoms): 147 to 268 s each on 16 vCPUs (AMD EPYC).", "r²SCAN relaxation, 3 runs (160 to 161 atoms): 12 to 17 s each on one H200.", "PBEsol single point, with a search for lower electronic states, in the DFT code, 3 runs (160 to 161 atoms): 552 to 970 s each on 16 vCPUs (AMD EPYC).", "RPBE single point, with a search for lower electronic states, in the DFT code, 3 runs (160 to 161 atoms): 507 to 917 s each on 16 vCPUs (AMD EPYC)."]}